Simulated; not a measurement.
{"formula": "RaTiF6", "space_group": "R-3m", "property": "orbital make-up of the electronic states", "method": {"name": "r²SCAN, with Löwdin's projections of the states", "program": "our DFT code", "known_error": "In our tests on 61 crystals, our DFT code and VASP agreed within 0.05 eV on a centre and 1 point on a share nine times in ten, but another choice of orbitals often changes a share by 10 to 60% of itself, and typically moves a centre by 0.1 eV, or by 0.3 for an early metal's d and 0.7 for a metal's p."}, "notes": ["Our DFT code projects the states on free atoms' orbitals, made orthogonal by Löwdin's method, and our own script averages over energy, so counts and shares are approximate.", "A shell's centre is the mean energy of the middle 80% of its filled states, over all its element's atoms, and its marks are the means around their 10% and 90% points. Its count includes its share of the bonds, so a formally empty shell has one too.", "What a shell has below the lowest energy that is counted, as in the 2s bands of N, O and F, is left out, so its count can be short.", "Energies are from the valence-band top, and states are counted down to −12 eV. A shell may have gaps between its marks, so its centre is a mean and needn't be a level. Weight in a distant band can pull a mark far out, and the centre too.", "The shares of the highest filled and the lowest empty state are means over any states that are degenerate with them. Those within 0.3 eV can differ, since a flatter band nearby can outweigh that state.", "The rest of the states lies in shells that aren't named, such as most elements' outer s, or in no orbital, as between the atoms. Most metals' empty p shells aren't projected on, so their neighbours' counts and shares take in part of that weight.", "The empty d shell of Ra is projected on for the shares, and not for the counts.", "The d shell of Ra is wide enough to take in part of the neighbours' states, so its weight in the filled states can be too high.", "The values leave out spin–orbit coupling.", "The remaining notes are on the crystal's structure and ground state.", "Rough estimates, from structures that learned potentials relaxed, put some other structures of this formula higher, and DFT didn't calculate them.", "Nearly all the compounds of Ra from which the hull is built are copies of like elements' compounds, so a missing competing phase is likelier than usual.", "The gap of a halide in r²SCAN is typically 25 to 35% too narrow, by our tests."], "structure": {"cell": {"a": 7.537, "c": 7.375}, "sites": [["Ra", "3a", 0, 0, 0], ["Ti", "3b", 0, 0, 0.5], ["F", "18h", 0.1146, 0.8854, 0.6526]], "relaxed_in": "r²SCAN", "starting_structure": "a guess, made by putting other elements into another crystal's structure, with its cell estimated from like compounds, by learned potentials and a fit to DFT's volumes"}, "values": {"filled_shells": {"Ti 3d": {"electrons_per_atom": 1.7, "centre_eV": -2.71, "lower_mark_eV": -3.2, "upper_mark_eV": -2.1}, "F 2p": {"electrons_per_atom": 5.6, "centre_eV": -1.54, "lower_mark_eV": -2.9, "upper_mark_eV": -0.5}}, "shares_within_0.3_eV_of_the_valence_band_top_percent": {"F 2p": 100}, "shares_within_0.3_eV_of_the_conduction_band_bottom_percent": {"Ti 3d": 82, "F 2p": 15, "Ra 6d": 1, "the rest": 2}, "shares_of_the_highest_filled_state_percent": {"F 2p": 100}, "shares_of_the_lowest_empty_state_percent": {"Ti 3d": 84, "F 2p": 11, "Ra 6d": 4, "the rest": 1}}, "ground_state": {"method": "r²SCAN", "program": "our DFT code", "energy_above_hull_meV_per_atom": 0, "magnetic_order": "none"}, "run_times": {"this_property": ["Our DFT code, r²SCAN single point with density of states, 2 runs (8 atoms, 5×5×5 k-mesh, 12×12×12 k-mesh for the density of states): 12 to 16 s each on 16 vCPUs (Intel Xeon).", "Of these, the runs added for the analysis of the shells (methods run: r²SCAN) used 3.2 vCPU-minutes.", "Of these, the runs added for the analysis of the band edges (methods run: r²SCAN) used 4.3 vCPU-minutes.", "A calculation may also rest on runs that weren't added for it."]}}